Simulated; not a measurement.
{"property": "nucleation of a metal on a surface: a small cluster, flat against heaped", "metal": "Sb", "atoms": 4, "substrate": "Si(111), with one CH₃ on each top Si atom", "series": ["Sb clusters on Si(111), with one CH₃ on each top Si atom, by the number of atoms", "Clusters of 4 atoms on Si(111), with one CH₃ on each top Si atom, by the metal", "Clusters of 4 Sb atoms, by the substrate"], "slab": "The slab was cut from the bulk crystal, with 3 bilayers and an H-capped back. The lowest bilayer and its H are held. Its cell has 99 atoms. A cluster on top may be only metastable, and bindings can't be compared between metals here.", "method": "Plane-wave PAW DFT, with a dipole correction, a 2×2 k-mesh and 0.03 eV of Gaussian smearing, from which the energies are extrapolated to none. r²SCAN+rVV10 (cutoff 510 eV) chose the structures. PBEsol (510 eV) and rev-vdW-DF2 (510 eV) relaxed those again wherever they give a value, with no wider search. All are on r²SCAN+rVV10's lattice. HSE06+D3(BJ) (510 eV) gives single points on r²SCAN+rVV10's structures. In the DFT code each final energy had a search for lower electronic states with collinear spins, which doesn't try every magnetic order. There is no spin–orbit, zero-point or thermal term, and no vibrations were calculated. The free atom is in each method's lowest state, which needn't be the real atom's.", "search": "The learned potentials PET-MAD-S v1.6.0 and PET-OMat-S v1.0.0 (with D3) and a third one relaxed 450 random, grown and altered starts, and any that split or came within 4.3 Å of its periodic image was dropped. r²SCAN+rVV10 at 450 eV on a 1×1 k-mesh shifted off Γ began to relax 15 of their low structures, and went on with 8, of which 4 had the full settings. A potential also chose some of the relaxations' steps, but every structure here ends on DFT's own forces (at most 0.06 eV/Å, or 0.08 in the other relaxed methods).", "definitions": "A cluster is heaped if an atom sits on top of others, or stands over 1.2 Å above one and clearly further from the slab, so an upright one counts. Any other is called flat, and can be tilted, puckered or even three-dimensional. Either may be a saddle. One under which a bond of the slab has parted counts apart, as reacted. Reactions, alloying and defects weren't searched for. But for their difference, the energies are of the lower of flat and heaped, and a positive binding is a gain.", "known_errors": "This method missed our own marks against measurements. In r²SCAN+rVV10, dimers' binding on metals had a median error of 47% (0.09 eV; always guessing the measured median gives 34%), too strong in 6 of 14, with the right sign in 10 of 11 changes over 0.1 eV. Lone atoms' binding, nearly all on metals, had a median error of 26% (0.53 eV; always guessing the measured median gives 15%), too strong in 21 of 26, with the right sign in 48 of 62 changes over 0.1 eV. Whether the flat cluster of six is the lower gave the observed wetting in 50 of 59 pairs, and wrongly said 'wets' in 9 and 'does not wet' in 0, while guessing that metals alone are wetted gets 50. No nitride, silica or passivated face was among these. A search of twice the effort from another seed, on 25 random pairs of this sort, ended over 0.1 eV lower for 8 of 129 structures and as much higher for 1 (by at most 1.2 eV, or 11% of that one's binding against free atoms). It found 6 forms that the first hadn't, and missed 3. With a denser mesh (and a metal one layer thicker) or a wider sheet, the binding per atom of 12 clusters of four against free atoms moved by at most 0.09 eV (2%). Heaped less flat moved by at most 0.11 eV (10% of its mean size), but for one case whose new search missed the lowest heap, by 2.0 eV.", "doubts": ["Some of these results are doubtful; see the notes after them."], "energies_eV": {"heaped less flat, for the whole cluster (positive if flat is lower)": {"r²SCAN+rVV10": -1.69, "PBEsol": -1.96, "rev-vdW-DF2": -1.76, "HSE06+D3(BJ)": -1.71}, "binding per atom, against lone adatoms": {"r²SCAN+rVV10": 2.22, "PBEsol": 2.6, "rev-vdW-DF2": 2.36, "HSE06+D3(BJ)": 2.22}, "binding of the last atom, against a lone adatom": {"r²SCAN+rVV10": 3.75, "PBEsol": 4.3, "rev-vdW-DF2": 3.88}, "binding per atom, against free atoms": {"r²SCAN+rVV10": 2.37, "PBEsol": 2.65, "rev-vdW-DF2": 2.51, "HSE06+D3(BJ)": 2.43}, "binding against two clusters, of 2 and 2 atoms": {"r²SCAN+rVV10": 3.32, "PBEsol": 3.44, "rev-vdW-DF2": 2.95, "HSE06+D3(BJ)": 3.42}}, "agreement_on_the_sign": {"heaped less flat, for the whole cluster (positive if flat is lower)": "all 4 methods agree", "binding per atom, against lone adatoms": "all 4 methods agree"}, "structures_in_r²SCAN+rVV10": {"surface_cell_ang": [[11.53, 0.0], [-5.77, 9.99]], "flat": {"shape": "planar", "raised_atoms": 0, "distances_between_neighbours_ang": [2.77, 2.77, 2.77, 2.77], "each_atom's_nearest_in_the_slab_ang": ["H 3.81", "H 3.33", "H 3.78", "H 3.22"], "heights_over_the_clean_slab's_highest_atom_but_H_ang": [4.08, 3.4, 4.03, 3.41], "largest_move_of_a_slab_atom_but_H_ang": 0.03, "bader_charge_e": 0.05, "atoms'_Hirshfeld_moments_muB": [0.6, -0.6, 0.6, -0.6], "moment_of_the_cell_muB": 0.0, "highest_filled_and_lowest_empty_level_on_the_mesh_from_the_vacuum_eV": [-4.07, -3.79], "binding_within_the_cluster_lifted_off_and_frozen_eV": 7.32, "binding_of_that_frozen_cluster_to_the_slab_eV": 0.46, "distance_to_its_periodic_image_ang": 7.7, "atoms_from_its_middle_ang": ["Sb -1.05 -1.58 0.35", "Sb -1.59 1.05 -0.33", "Sb 1.06 1.59 0.30", "Sb 1.59 -1.06 -0.32"], "nearest_slab_atoms_ang": ["H 0.60 -0.86 -3.38", "H -1.02 -0.17 -3.37", "H -1.31 2.47 -3.35", "H 2.81 -0.14 -3.35", "H 2.33 -2.42 -3.35", "H -3.43 0.90 -3.34", "H 0.39 0.89 -3.36"]}, "heaped": {"shape": "three-dimensional", "raised_atoms": 1, "distances_between_neighbours_ang": [2.82, 2.82, 2.82, 2.83, 2.83, 2.83], "each_atom's_nearest_in_the_slab_ang": ["H 3.34", "H 3.34", "H 3.34", "H 5.58"], "heights_over_the_clean_slab's_highest_atom_but_H_ang": [3.54, 3.55, 3.54, 5.85], "largest_move_of_a_slab_atom_but_H_ang": 0.04, "bader_charge_e": 0.04, "atoms'_Hirshfeld_moments_muB": [0.0, 0.0, 0.0, 0.0], "moment_of_the_cell_muB": 0.0, "highest_filled_and_lowest_empty_level_on_the_mesh_from_the_vacuum_eV": [-4.01, -2.78], "binding_within_the_cluster_lifted_off_and_frozen_eV": 9.06, "binding_of_that_frozen_cluster_to_the_slab_eV": 0.41, "distance_to_its_periodic_image_ang": 8.7, "atoms_from_its_middle_ang": ["Sb 0.09 -1.62 -0.58", "Sb -1.46 0.73 -0.57", "Sb 1.36 0.90 -0.58", "Sb 0.01 0.00 1.73"], "nearest_slab_atoms_ang": ["H 0.64 -0.77 -3.76", "H 0.35 0.97 -3.77", "H -1.01 -0.15 -3.77", "H 2.82 -0.11 -3.73", "H -1.53 -2.37 -3.72", "H -1.32 2.52 -3.72", "H 2.52 2.51 -3.73", "H 0.89 -3.45 -3.73", "H -3.45 0.96 -3.73"]}}, "states_in_HSE06+D3(BJ)": {"flat": {"moment_of_the_cell_muB": 0.0, "highest_filled_and_lowest_empty_level_on_the_mesh_from_the_vacuum_eV": [-4.33, -3.63]}, "heaped": {"moment_of_the_cell_muB": 0.0, "highest_filled_and_lowest_empty_level_on_the_mesh_from_the_vacuum_eV": [-4.29, -2.62]}, "clean slab": {"band_edges_from_the_vacuum_on_a_3x3_mesh_through_Gamma_eV": [-4.23, -2.56]}, "D3's_part_of_heaped_less_flat_which_can_jump_with_coordination_eV": 0.11}, "lone_adatom": {"binding_against_the_free_atom_eV": {"r²SCAN+rVV10": 0.14, "PBEsol": 0.05, "rev-vdW-DF2": 0.15, "HSE06+D3(BJ)": 0.21}, "in_r²SCAN+rVV10": {"each_atom's_nearest_in_the_slab_ang": ["H 3.42"], "heights_over_the_clean_slab's_highest_atom_but_H_ang": [3.44], "largest_move_of_a_slab_atom_but_H_ang": 0.01, "bader_charge_e": 0.02, "atoms'_Hirshfeld_moments_muB": [2.9], "moment_of_the_cell_muB": 3.0, "highest_filled_and_lowest_empty_level_on_the_mesh_from_the_vacuum_eV": [-4.03, -3.01]}}, "free_atom's_unpaired_electrons": {"r²SCAN+rVV10": 3.0, "PBEsol": 3.0, "rev-vdW-DF2": 3.0, "HSE06+D3(BJ)": 3.0}, "clean_slab_in_r²SCAN+rVV10": {"band_edges_from_the_vacuum_on_a_3x3_mesh_through_Gamma_eV": [-3.96, -2.72]}, "other_runs": "Those of the lone adatom, the clean slab and the other references are in this pair's record of two atoms, and each smaller cluster's in its own.", "notes_on_the_results": {"doubts": ["The lone adatom is only metastable. A separate search found one that stretches or opens a bond of the surface, and is more strongly bound by 0.36 eV in PBEsol (88% of its binding) and 0.18 eV in rev-vdW-DF2 (55% of its binding)."]}, "run_times": ["relaxations with a learned potential, and not DFT, 5 runs (103 atoms): 1 to 21 s each on one shared H100.", "search for a cluster's structures on the learned potential PET-MAD-S v1.6.0 (103 atoms): 577 s on 8 vCPUs (AMD EPYC).", "search for a cluster's structures on the learned potential PET-OMat-S v1.0.0 (103 atoms): 710 s on 8 vCPUs (Intel Xeon).", "r²SCAN+rVV10 points of a first look at a cluster, in the DFT code, 3 runs (103 atoms): 85 to 260 s each on 8 vCPUs (AMD EPYC 9755, Intel Xeon).", "r²SCAN+rVV10 points of a first look at a cluster (first steps chosen on PET-OMat-S v1.0.0, corrected to them), in the DFT code, 5 runs (103 atoms): 75 to 293 s each on 8 vCPUs (AMD EPYC, AMD EPYC 9755, Intel Xeon).", "r²SCAN+rVV10 points of a first look at a cluster (first steps chosen on PET-MAD-S v1.6.0, corrected to them), in the DFT code, 7 runs (103 atoms): 86 to 304 s each on 8 vCPUs (AMD EPYC, AMD EPYC 9755, Intel Xeon).", "r²SCAN+rVV10 points that relax a cluster (first steps chosen on PET-MAD-S v1.6.0, corrected to them), in the DFT code, 4 runs (103 atoms): 178 to 435 s each on 8 vCPUs (AMD EPYC, Intel Xeon).", "r²SCAN+rVV10 points that relax a cluster (first steps chosen on PET-OMat-S v1.0.0, corrected to them), in the DFT code (103 atoms): 73 s on 8 vCPUs (AMD EPYC).", "r²SCAN+rVV10 points that relax a cluster, with the search for lower states (first steps chosen on PET-MAD-S v1.6.0, corrected to them), in the DFT code, 2 runs (103 atoms): 808 to 2,347 s each on 16 vCPUs (AMD EPYC, Intel Xeon).", "r²SCAN+rVV10 points that relax a cluster, with the search for lower states (first steps chosen on PET-OMat-S v1.0.0, corrected to them), in the DFT code (103 atoms): 255 s on 16 vCPUs (Intel Xeon).", "r²SCAN+rVV10 points that relax a cluster, with the search for lower states, in the DFT code (103 atoms): 190 s on 16 vCPUs (Intel Xeon).", "PBEsol points that relax a cluster, with the search for lower states (first steps chosen on PET-MAD-S v1.6.0, corrected to them), in the DFT code (103 atoms): 347 s on 16 vCPUs (AMD EPYC).", "rev-vdW-DF2 points that relax a cluster, with the search for lower states (first steps chosen on PET-MAD-S v1.6.0, corrected to them), in the DFT code (103 atoms): 331 s on 16 vCPUs (AMD EPYC).", "HSE06+D3(BJ) single point of a cluster on its slab, with the search for lower states, in the DFT code, 2 runs (103 atoms): 505 to 643 s each on 32 vCPUs (AMD EPYC).", "r²SCAN+rVV10 single points of a cluster lifted off its slab, with the search for lower states, in the DFT code, 2 runs (4 atoms): 48 to 203 s each on 8 vCPUs (AMD EPYC, Intel Xeon).", "PBEsol points that relax a cluster, with the search for lower states, in the DFT code (103 atoms): 101 s on 16 vCPUs (AMD EPYC).", "rev-vdW-DF2 points that relax a cluster, with the search for lower states, in the DFT code (103 atoms): 78 s on 16 vCPUs (AMD EPYC)."]}